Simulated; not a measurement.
{"formula": "BiSb9", "space_group": "Cm", "property": "orbital make-up of the electronic states", "method": {"name": "r²SCAN+rVV10, with Löwdin's projections of the states", "program": "our DFT code", "known_error": "In our tests on 61 crystals, our DFT code and VASP agreed within 0.05 eV on a centre and 1 point on a share nine times in ten, but another choice of orbitals often changes a share by 10 to 60% of itself, and typically moves a centre by 0.1 eV, or by 0.3 for an early metal's d and 0.7 for a metal's p."}, "notes": ["Our DFT code projects the states on free atoms' orbitals, made orthogonal by Löwdin's method, and our own script averages over energy, so counts and shares are approximate.", "A shell's centre is the mean energy of the middle 80% of its filled states, over all its element's atoms, and its marks are the means around their 10% and 90% points. Its count includes its share of the bonds, so a formally empty shell has one too.", "Energies are from the Fermi level, and states are counted down to −17 eV. A shell may have gaps between its marks, so its centre is a mean and needn't be a level. Weight in a distant band can pull a mark far out, and the centre too.", "Densities of states are of both spins, and are converged to about 5%, except beside narrow peaks and in dips. Those at the Fermi level are averaged over about 0.1 eV, so beside a steep edge they take in its tail.", "The rest of the states lies in shells that aren't named, such as most elements' outer s, or in no orbital, as between the atoms.", "These states are calculated without spin–orbit coupling, which would split Bi 6p and Sb 5p."], "structure": {"cell": {"a": 7.53, "b": 21.748, "c": 4.566, "beta": 123.28}, "sites": [["Bi", "2a", 0, 0, 0], ["Sb", "2a", 0.4757, 0, 0.4046], ["Sb", "4b", 0.0064, 0.3996, 0.0105], ["Sb", "4b", 0.4695, 0.1993, 0.4065], ["Sb", "4b", 0.4684, 0.3971, 0.407], ["Sb", "4b", 0.5056, 0.2987, 0.0113]], "relaxed_in": "r²SCAN+rVV10", "starting_structure": "a guess, made by putting other elements into another crystal's structure, and relaxing or resizing it with learned potentials"}, "values": {"filled_shells": {"Bi 6s": {"electrons_per_atom": 1.9, "centre_eV": -11.31, "lower_mark_eV": -12.9, "upper_mark_eV": -5.8}, "Bi 6p": {"electrons_per_atom": 3.0, "centre_eV": -3.39, "lower_mark_eV": -8.3, "upper_mark_eV": -1.2}, "Sb 5s": {"electrons_per_atom": 1.8, "centre_eV": -9.49, "lower_mark_eV": -12.0, "upper_mark_eV": -4.2}, "Sb 5p": {"electrons_per_atom": 3.2, "centre_eV": -3.42, "lower_mark_eV": -8.2, "upper_mark_eV": -1.3}}, "states_at_the_fermi_level_per_eV_per_atom": 0.038, "mean_states_per_eV_per_atom_in_ranges_from_the_fermi_level": {"−1.5 to 0 eV": 0.33, "−0.3 to 0 eV": 0.078, "0 to 0.3 eV": 0.14, "0 to 1.5 eV": 0.55}, "shares_at_the_fermi_level_percent": {"Sb 5p": 69, "Sb 5s": 16, "Bi 6p": 10, "Bi 6s": 2, "the rest": 4}, "states_at_the_fermi_level_per_eV_per_atom_of_its_element": {"Bi 6s": 0.006, "Bi 6p": 0.037, "Sb 5s": 0.007, "Sb 5p": 0.029}}, "ground_state": {"method": "r²SCAN+rVV10", "program": "our DFT code", "energy_above_hull_meV_per_atom": 3, "magnetic_order": "none"}, "notes_on_the_results": {"notes": ["Within 1.5 eV of the Fermi level the density of states, per eV and atom and averaged over about 0.1 eV, is highest (0.77) at +0.75 eV. Within 1.5 eV of the Fermi level it is lowest (0.038) at the Fermi level."]}, "run_times": {"this_property": ["Our DFT code, r²SCAN+rVV10 single point with density of states (10 atoms, 8×8×8 k-mesh, 15×15×15 k-mesh for the density of states): 4.2 min on 16 vCPUs (AMD EPYC)."]}}